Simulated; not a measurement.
{"film": "amorphous In–Ga–Zn oxide (In:Ga:Zn = 3:1:1)", "defect": "an oxygen vacancy", "series": "Oxygen vacancies in amorphous In–Ga–Zn oxide (In:Ga:Zn = 3:1:1), from site to site", "method": "Plane-wave PAW DFT in our DFT code, at the one k-point (¼, ¼, ¼) and at the film's own fixed lattice. r²SCAN found the structures, with the middle of a smooth cutoff at 330 eV in the searches and then at 540 eV. HSE06, DD-PBE0 and HISS are single points at those structures, at 510 eV. DD-PBE0 has 1/ε∞ = 0.26 of exact exchange, by the film's calculated ε∞, and HISS is a double range-separated hybrid. An even number of electrons was relaxed without spin, and then tested for a lower magnetic state in r²SCAN, but in the hybrids only at saddles with a narrow gap. \"HSE06, relaxed\" is no single point, but has each structure converged again in HSE06. At each charge DFT relaxed starting structures about the site, and for a full shell that stayed there a learned potential proposed more. The lowest form at the site was taken, which needn't be the lowest in the cell. Where hops were searched, it then settled, step by step, into any lower minimum that it reaches with its electrons kept, either over less than 0.2 eV or, if that minimum is no hop away, by a way no higher than its lowest hop. Values are for the settled form unless they say otherwise. A vacancy lies at that O site of the perfect film which is left over when all O are matched to those by the least movement, so it can move while trapped electrons stay on some of the same metals. An ionised one often settles at another site, and its main level then includes that move. Annealing, which wasn't done, would let an ionised one find lower sites and the glass close up further about it, and so raise its levels. A hop moves an O or H by over 1.5 Å to another site, or changes what an H is bonded to. It keeps any trapped electrons at every minimum and saddle on its way, and in r²SCAN has a barrier back of at least 0.15 eV. Its barrier is r²SCAN's highest saddle over the start, with no zero-point energy or correction for images. Where it has several, those within 0.1 eV of that one were tested too, and some lower ones, as where its prefactor is large. Its rate adds the waiting time over any of them that lengthens the wait by a quarter or more in some method. An untested one may still be the slowest. A rate is along that one way, and counts no time in any minimum but the start. A hop's end may fall further. A single hop may be undone, so these aren't the activation energies of diffusion. Climbing-image nudged elastic bands (NEBs) ran towards the likeliest neighbouring minima. A saddle was sought at each hump, and any that converged was relaxed down both sides, until saddles, or NEBs with no hump, joined the two ends, or a few rounds had run. The lowest hops found are given, with each sort of end in turn. Rates are from harmonic transition-state theory with quantum modes and no thermal expansion, times Skodje and Truhlar's tunnelling factor for a parabolic barrier. A prefactor is one saddle's rate divided by exp(−barrier/kT), so it includes the zero-point energy, which the barrier leaves out. Every method's rate has r²SCAN's prefactor, in which any other mode within 15 cm⁻¹ of zero counts as 15. The modes are the whole cell's, at the lower cutoff. Structures and charges are r²SCAN's. In, Ga and Zn count as bonded to O within 2.65, 2.35 and 2.5 Å, and to H within 2.45, 2.2 and 2.25. A bond to O is broken or made if it passes that by 0.15 Å on both sides. Coordinates are in Å from the O, the vacant site, the H or the middle of two H.", "film's_making": "The film is modelled by 8 cubic, periodic and stoichiometric cells of 168 atoms, with no surface and no hydrogen of their own. A learned potential cooled each from a melt, at 10 K/ps from 1,900 to 700 K, at no pressure. r²SCAN relaxed the cells to zero pressure, though a cube keeps a shear stress of about 1 GPa, and aged them: it put a vacancy (neutral, and +2) or a proton at each O, or a hydride beside each metal atom, relaxed, undid that and relaxed again, and kept any form that was over 0.04 eV lower with no O–O or metal–metal bond. A wider search can still find lower ones. A sputtered or ALD film isn't made so, and its structure may differ.", "known_errors": "At 34 sites r²SCAN's search was repeated with twice the effort and another seed. Of their 50 lowest barriers, 37 stayed within 0.05 eV. The rest moved by a median of 24%, and three several-fold, mostly as the defect began in another form. At the full cutoff and with opposite finite differences, 12 hops' r²SCAN prefactors moved by 0.08 of a decade (root mean square; 20%), but the harmonic approximation itself wasn't tested. Converged again in cells eight times as large, in r²SCAN at the lower cutoff, 61 barriers moved by 0.10 eV (root mean square; 12% of their mean), and most where the defect rearranges the film widely. Nine more had saddles whose filled level lay over r²SCAN's conduction edge or within 0.3 eV of it, and at least four of those ionised. Even with their electrons kept at the defect, the nine fell by 25% on average (17% in HSE06 at those structures), and two by over 75%. At the same structures, 31 r²SCAN barriers differed in VASP by 0.05 eV (root mean square; 6%). Against the RPA at the same structures, 36 barriers of defects with H were on average 12% lower in r²SCAN, and 7 to 8% in HSE06 and DD-PBE0, while HISS's scattered by 12%. For 24 of bare vacancies, the root mean square difference was 5% in HSE06 and DD-PBE0, 10% in r²SCAN and 14% in HISS. ", "lab_check": "We found no measured barrier or rate that is known to be this defect's, so these values are unchecked. Models of films' anneals and transistors' drift that were built on like calculations have missed their tests against measurements.", "cell": {"atoms": "In42 Ga14 Zn14 O98", "side_Å": 13.04, "film's_density_g/cm³": 6.27}, "site": "cell 6, site 84 (In4), an O that was chosen at random, apart from its cell's others", "charges": [{"charge": "+2", "start": {"vacant_O_site_in_the_perfect_film": {"its_metals_(and_how_many_O_each_has)": "In at 2.10 Å (5 O), In at 2.18 Å (6 O), In at 2.23 Å (5 O), In at 2.40 Å (6 O)", "Bader_charge_e": -1.29, "electron's_potential_energy_over_the_mean_at_O_eV": -0.18}}, "search": "12 relaxations at neighbouring places, 24 NEBs and 31 saddles", "hops": [{"hop": "the vacancy moves", "saddles_on_the_way": 2, "at_the_highest": "a rearrangement on the way", "film's_change": {"furthest_move": "O by 2.02 Å", "move_over_0.5_Å": "4 O, 2 In and 1 Ga", "bonds_broken": "2 In–O, 1 Ga–O and 1 Zn–O", "bonds_made": "4 In–O and 1 Ga–O"}, "saddle": {"its_unstable_mode_moves_most": "In", "moving_O's_metals": "In at 2.18 Å (6 O), In at 2.19 Å (6 O), In at 2.25 Å (6 O)", "atoms_within_3.5_Å_of_the_moving_O_xyz": "O 0.00 0.00 0.00; In -0.15 0.83 -2.01; In -1.83 -1.20 0.06; In -0.13 1.90 1.21; O -2.06 -0.14 -1.86; O 0.07 2.67 -0.81; O -0.26 -2.80 -0.07; In 1.69 -2.27 0.13; O 1.44 -1.15 2.34; O -2.33 1.68 1.22; Ga -0.25 -1.01 3.01; O 1.97 1.99 1.53; O -1.92 -1.42 2.22", "imaginary_wavenumber_cm⁻¹": 62}, "end": {"metals_about_the_emptied_site": "InGaZn"}, "end_over_the_start_eV": {"r²SCAN": -0.04, "HSE06": 0.0, "DD-PBE0": 0.0, "HISS": -0.01, "HSE06, relaxed": -0.01}, "barrier_eV": {"r²SCAN": 0.45, "HSE06": 0.53, "DD-PBE0": 0.54, "HISS": 0.65}, "barrier's_range_across_methods": {"eV": 0.21, "percent_of_their_mean": 38}, "zero-point_change_eV": -0.04, "other_saddles_that_slow_it": [{"over_r²SCAN's_highest_eV": {"r²SCAN": -0.12, "HSE06": -0.06, "DD-PBE0": -0.05, "HISS": 0.04}, "imaginary_wavenumber_cm⁻¹": 86, "zero-point_change_eV": -0.07, "prefactor_THz": {"100 °C": 260.0, "250 °C": 200.0, "400 °C": 180.0}}], "rates": {"100 °C": {"prefactor_THz": 61.0, "log10_of_the_rate_per_second": {"r²SCAN": 7.7, "HSE06": 6.6, "DD-PBE0": 6.4, "HISS": 4.7}, "range_in_decades": 3.0}, "250 °C": {"prefactor_THz": 54.0, "log10_of_the_rate_per_second": {"r²SCAN": 9.4, "HSE06": 8.6, "DD-PBE0": 8.5, "HISS": 7.2}, "range_in_decades": 2.2}, "400 °C": {"prefactor_THz": 52.0, "log10_of_the_rate_per_second": {"r²SCAN": 10.3, "HSE06": 9.7, "DD-PBE0": 9.6, "HISS": 8.6}, "range_in_decades": 1.7}}, "notes": ["At the saddle, relaxing in HSE06 led to another structure, with a move of 0.7 Å, so that has no value.", "Its rates count the other saddle given too, while the barrier and the prefactor beside them are those of r²SCAN's highest alone. A height over it is from single points at both saddles, as the search left them, with spin tested only at a narrow gap."]}, {"hop": "the vacancy moves", "saddles_on_the_way": 2, "film's_change": {"furthest_move": "O by 2.55 Å", "move_over_0.5_Å": "4 O and 1 In", "bonds_broken": "7 In–O", "bonds_made": "5 In–O and 1 Ga–O"}, "saddle": {"its_unstable_mode_moves_most": "O", "moving_O's_metals": "In at 2.06 Å (6 O), In at 2.06 Å (5 O)", "atoms_within_3.5_Å_of_the_moving_O_xyz": "O 0.00 0.00 0.00; In -1.10 0.79 -1.55; In 0.72 -1.87 0.50; In -1.03 1.80 1.76; O -0.96 2.60 -0.21; O -1.25 -2.64 0.54; O 1.03 1.86 2.12; O 0.41 -1.35 2.84; O -2.97 -0.20 -1.18; O 0.62 1.94 -2.50; In 2.36 0.94 -2.00; In -2.96 -1.25 0.74; O 2.61 -1.51 1.37; O -0.66 -0.44 -3.25", "imaginary_wavenumber_cm⁻¹": 116}, "end": {"metals_about_the_emptied_site": "In3Ga"}, "end_over_the_start_eV": {"r²SCAN": -0.3, "HSE06": -0.25, "DD-PBE0": -0.24, "HISS": -0.19, "HSE06, relaxed": -0.27}, "barrier_eV": {"r²SCAN": 0.46, "HSE06": 0.48, "DD-PBE0": 0.48, "HISS": 0.52, "HSE06, relaxed": 0.49}, "barrier's_range_across_methods": {"eV": 0.06, "percent_of_their_mean": 12}, "zero-point_change_eV": -0.02, "other_saddles_that_slow_it": [{"over_r²SCAN's_highest_eV": {"r²SCAN": -0.01, "HSE06": 0.04, "DD-PBE0": 0.04, "HISS": 0.09}, "imaginary_wavenumber_cm⁻¹": 62, "zero-point_change_eV": -0.04, "prefactor_THz": {"100 °C": 67.0, "250 °C": 61.0, "400 °C": 59.0}}], "rates": {"100 °C": {"prefactor_THz": 47.0, "log10_of_the_rate_per_second": {"r²SCAN": 7.3, "HSE06": 6.8, "DD-PBE0": 6.7, "HISS": 5.6, "HSE06, relaxed": 6.5}, "range_in_decades": 1.8}, "250 °C": {"prefactor_THz": 45.0, "log10_of_the_rate_per_second": {"r²SCAN": 9.1, "HSE06": 8.7, "DD-PBE0": 8.6, "HISS": 7.8, "HSE06, relaxed": 8.5}, "range_in_decades": 1.2}, "400 °C": {"prefactor_THz": 45.0, "log10_of_the_rate_per_second": {"r²SCAN": 10.0, "HSE06": 9.7, "DD-PBE0": 9.7, "HISS": 9.1, "HSE06, relaxed": 9.6}, "range_in_decades": 0.9}}, "notes": ["Its rates count the other saddle given too, while the barrier and the prefactor beside them are those of r²SCAN's highest alone. A height over it is from single points at both saddles, as the search left them, with spin tested only at a narrow gap. Relaxed HSE06 takes HSE06's."]}, {"hop": "the vacancy moves", "saddles_on_the_way": 4, "film's_change": {"furthest_move": "O by 2.12 Å", "move_over_0.5_Å": "3 O, 1 In and 1 Zn", "bonds_broken": "5 In–O and 1 Zn–O", "bonds_made": "5 In–O, 1 Ga–O and 2 Zn–O"}, "saddle": {"its_unstable_mode_moves_most": "O", "moving_O's_metals": "In at 2.04 Å (6 O), In at 2.08 Å (5 O), In at 2.48 Å (5 O), In at 2.63 Å (6 O)", "atoms_within_3.5_Å_of_the_moving_O_xyz": "O 0.00 0.00 0.00; In -1.22 1.38 0.87; In 0.53 -1.86 -0.76; In 2.13 1.26 0.07; O 1.99 -0.12 -1.49; O 0.50 2.53 -0.37; In 0.36 1.15 -2.34; O -1.51 -2.59 -0.29; O -1.06 0.50 2.96; In 0.42 -1.09 3.04; O -3.08 0.38 1.02; O 1.96 -2.58 0.52", "imaginary_wavenumber_cm⁻¹": 169}, "end": {"metals_about_the_emptied_site": "In3Zn"}, "end_over_the_start_eV": {"r²SCAN": -0.04, "HSE06": 0.08, "DD-PBE0": 0.1, "HISS": 0.25, "HSE06, relaxed": 0.1}, "barrier_eV": {"r²SCAN": 0.81, "HSE06": 0.96, "DD-PBE0": 0.98, "HISS": 1.2, "HSE06, relaxed": 0.96}, "barrier's_range_across_methods": {"eV": 0.4, "percent_of_their_mean": 40}, "zero-point_change_eV": -0.1, "other_saddles_that_slow_it": [{"over_r²SCAN's_highest_eV": {"r²SCAN": -0.07, "HSE06": -0.14, "DD-PBE0": -0.15, "HISS": -0.27}, "imaginary_wavenumber_cm⁻¹": 123, "zero-point_change_eV": -0.04, "prefactor_THz": {"100 °C": 180.0, "250 °C": 170.0, "400 °C": 160.0}}], "rates": {"100 °C": {"prefactor_THz": 2000.0, "log10_of_the_rate_per_second": {"r²SCAN": 4.1, "HSE06": 2.3, "DD-PBE0": 2.1, "HISS": -1.0, "HSE06, relaxed": 2.3}, "range_in_decades": 5.0}, "250 °C": {"prefactor_THz": 1400.0, "log10_of_the_rate_per_second": {"r²SCAN": 7.0, "HSE06": 5.8, "DD-PBE0": 5.6, "HISS": 3.6, "HSE06, relaxed": 5.8}, "range_in_decades": 3.4}, "400 °C": {"prefactor_THz": 1300.0, "log10_of_the_rate_per_second": {"r²SCAN": 8.6, "HSE06": 7.7, "DD-PBE0": 7.6, "HISS": 6.1, "HSE06, relaxed": 7.7}, "range_in_decades": 2.5}}, "notes": ["Its prefactor is unusually large, as the modes are much softer at the saddle. The harmonic rate may be too high.", "Its rates count the other saddle given too, while the barrier and the prefactor beside them are those of r²SCAN's highest alone. A height over it is from single points at both saddles, as the search left them, with spin tested only at a narrow gap. Relaxed HSE06 takes HSE06's."]}]}, {"charge": "0", "start": {"vacant_O_site_in_the_perfect_film": {"its_metals_(and_how_many_O_each_has)": "In at 2.10 Å (5 O), In at 2.18 Å (6 O), In at 2.23 Å (5 O), In at 2.40 Å (6 O)", "Bader_charge_e": -1.29, "electron's_potential_energy_over_the_mean_at_O_eV": -0.18}, "trapped_electrons": {"of_the_highest_filled_level": "In with 4 O has 22% (and gains 0.72 e), In with 5 O has 11% (and gains 0.32 e)", "closest_of_those_metals": "In–In at 3.22 Å, against 3.69 in the perfect film"}}, "search": "13 relaxations at neighbouring places, 19 NEBs and 20 saddles", "ionising": "It can give electrons to the conduction band. In r²SCAN the lowest such way found has its top 0.12 eV over the start. That is only an upper bound, and has no rate, since the band lies well over its true edge at this k-point.", "hops": "None with a converged saddle and its electrons trapped all the way was found within about 3.5 eV, which doesn't show that there is none."}], "note_on_the_runs": "A run of rough relaxations has up to four, with the time of all and the steps of the longest.", "run_times": ["rough r²SCAN relaxations of a search, in our DFT code, 7 runs (167 atoms): 61 to 484 s each on 8 vCPUs (AMD EPYC).", "rough r²SCAN bands, with their saddles and descents, in our DFT code, 43 runs (167 atoms): 108 to 1,544 s each on 8 vCPUs (AMD EPYC).", "r²SCAN saddle search and single point, in our DFT code, 4 runs (167 atoms): 322 to 416 s each on 8 vCPUs (AMD EPYC).", "single points in HSE06, DD-PBE0, HISS, with the search for lower states, in our DFT code, 6 runs (167 atoms): 38 to 55 s each on one H200.", "HSE06 saddle search and single point, in our DFT code, 3 runs (167 atoms): 33 to 40 s each on one H200.", "r²SCAN relaxation and single point, in our DFT code, 3 runs (167 atoms): 250 to 301 s each on 8 vCPUs (AMD EPYC).", "HSE06 relaxation and single point, in our DFT code, 3 runs (167 atoms): 20 to 29 s each on one H200.", "the whole cell's rough r²SCAN force constants, by finite differences, in our DFT code, 4 runs (167 atoms): 177 to 194 s each on one H200.", "the whole cell's rough r²SCAN force constants, by finite differences, in our DFT code, 4 runs (167 atoms): 183 to 217 s each on one H100.", "single points in r²SCAN, HSE06, DD-PBE0, HISS, with the search for lower states, in our DFT code, 7 runs (167 atoms): 40 to 58 s each on one H100."]}